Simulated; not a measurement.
{"title": "Ordered monolayers of R–C≡CH (R = octyl) on bare NiAl(110)", "method": "Plane-wave PAW DFT in VASP 6.6.1, at 0 K with no vibrations. rev-vdW-DF2 relaxed the structures, and r²SCAN+rVV10, optB88-vdW and BEEF-vdW are single points on those. The three vdW-DFs use VASP's recommended PAW datasets at 500 eV, and r²SCAN+rVV10 harder ones at 600 eV. The single points have real-space projectors, a dipole correction and on a metal a finer mesh of k-points than the relaxations. Smearing is Gaussian, of 0.15 eV on a metal and otherwise 0.03, and energies are extrapolated to none. At each density, rigid molecules with extended chains were packed from random starts, the learned potential PET-MAD-S with D3 relaxed and varied the best of those, and DFT relaxed the lowest few. The free molecule is the lowest of up to four conformers, with its chain extended. Where a layer seemed to lie too high it had a further start, which was built from a like layer with another tail or on a like face, or came from a longer search on the potential.", "known_errors": "This kind of calculation missed our marks against measured monolayers, each of which was compared at its measured density, or else at the one with the lowest energy per molecule. For 33 layers the change of work function was off by 0.5 to 0.6 eV (69 to 87%, by the functional), mostly too negative, which is about as poor as guessing one value. Only 8 of those were measured from a clean face, and there rev-vdW-DF2 was off by 0.4 eV (56%). The tilts of 22 were off by 23° (109%), mostly too large. The thicknesses of 13 were off by 18%, and the densities of 18 by 19%, both mostly too small. The energies are unchecked. A second, harder search of 55 random layers found a packing over 0.1 eV lower for 3 of them, by up to 0.3 eV (16%). It moved their changes of work function, which depend strongly on the packing, by about 0.14 eV (12%) on average, and by up to 1.6 eV. Finer k-points moved 16 layers' energies by at most 0.02 eV (0.3% on average). The layer is a perfect crystal with at most three molecules in its cell, on a flat face. So small a cell can space the heads unevenly, which overstates a layer's crowding. A real layer has disordered chains, domains and pinholes, and may rebuild the face, as thiolates do on Cu, Ag and Au by binding adatoms. The search started from the stated form of the head, with acidic protons free to move, so another form may be lower. No barrier to forming the layer, or to its falling apart, was calculated. The energies leave out the entropy that a gas loses on binding, and any solvent, so they don't by themselves say which density forms. ", "face": {"name": "bare NiAl(110)", "made": "The slab was cut from the bulk crystal, with 4 atomic layers. The lowest 2 are held at the bulk's places. It keeps the lattice constants of r²SCAN+rVV10, and was relaxed again in each layer's own cell."}, "molecule": {"formula": "C₁₀H₁₈", "smiles": "C#CCCCCCCCC", "R": "octyl"}, "equation": "R–C≡CH → RCC* + ½ H₂", "notation": "* marks what is on the face, and a negative energy is downhill from the clean face and the gas. A tilt is from the face's normal, and the thickness runs from the clean face's highest atom to each molecule's highest, both other than H, and is averaged over the cell's molecules. The change of work function is that of the vacuum level over the face, against that under the slab.", "layers": [{"molecules_per_nm²": 4.33, "area_per_molecule_Å²": 23.1, "molecules_in_the_cell": 1, "k_points": "9×9", "energy_of_the_equation_per_molecule_eV": {"rev-vdW-DF2": -1.88, "r²SCAN+rVV10": -2.11, "optB88-vdW": -2.01, "BEEF-vdW": -1.37}, "energy_per_area_in_rev-vdW-DF2_eV_per_nm²": -8.1, "change_of_work_function_eV": {"rev-vdW-DF2": -1.39, "r²SCAN+rVV10": -1.5, "optB88-vdW": -1.36, "BEEF-vdW": -1.31}, "work_function_of_the_clean_slab_eV": {"rev-vdW-DF2": 4.97, "r²SCAN+rVV10": 4.9, "optB88-vdW": 4.91, "BEEF-vdW": 4.93}, "tilt_of_each_tail_degrees": [37], "thickness_Å": 9.8, "gauche_bonds_within_the_cell's_tails": 0, "each_molecule's_bonds_to_the_face_Å": ["C–Al 1.92, C–Ni 2.04, C–Ni 2.04, C–Ni 2.15, C–Ni 2.16, C–Al 2.19"], "packings_relaxed_with_the_potential": 59}, {"molecules_per_nm²": 3.46, "area_per_molecule_Å²": 28.9, "molecules_in_the_cell": 2, "k_points": "5×6", "energy_of_the_equation_per_molecule_eV": {"rev-vdW-DF2": -1.7, "r²SCAN+rVV10": -1.88, "optB88-vdW": -1.82, "BEEF-vdW": -1.09}, "energy_per_area_in_rev-vdW-DF2_eV_per_nm²": -5.9, "change_of_work_function_eV": {"rev-vdW-DF2": -1.39, "r²SCAN+rVV10": -1.51, "optB88-vdW": -1.36, "BEEF-vdW": -1.33}, "work_function_of_the_clean_slab_eV": {"rev-vdW-DF2": 4.89, "r²SCAN+rVV10": 4.86, "optB88-vdW": 4.88, "BEEF-vdW": 4.89}, "tilt_of_each_tail_degrees": [51, 57], "thickness_Å": 8.0, "gauche_bonds_within_the_cell's_tails": 0, "each_molecule's_bonds_to_the_face_Å": ["C–Ni 1.93, C–Ni 1.98, C–Al 1.99, C–Al 2.05, C–Ni 2.16", "C–Ni 1.86, C–Ni 2.01, C–Ni 2.15, C–Al 2.31, C–Al 2.35"], "packings_relaxed_with_the_potential": 80, "DFT's_other_packings_above_it_eV_per_molecule": [0.02, 0.05]}], "between_the_densities": {"molecules_per_nm²_with_the_lowest_energy_per_molecule": {"rev-vdW-DF2": 4.33, "r²SCAN+rVV10": 4.33, "optB88-vdW": 4.33, "BEEF-vdW": 4.33}, "one_density_is_within_0.05_eV_of_the_lowest_in_every_method": true, "energy_of_each_added_molecule_eV": {"from 3.46 to 4.33 per nm²": {"rev-vdW-DF2": -2.6, "r²SCAN+rVV10": -3.0, "optB88-vdW": -2.8, "BEEF-vdW": -2.5}}, "note": "An added molecule's energy is a small difference between two layers, which magnifies their errors several times."}, "structure_of_one_layer": {"molecules_per_nm²": 4.33, "cell_Å": [[-2.857, 4.041, 0.0], [-2.857, -4.041, 0.0], [0.0, 0.0, 36.0]], "atoms_Å": ["Ni -2.86 2.02 1.00 held", "Al -4.29 0.00 1.00 held", "Ni 0.00 0.00 3.02 held", "Al -1.43 -2.02 3.02 held", "Ni -2.86 -2.07 5.09", "Al -1.43 -0.04 5.00", "Ni -2.78 -0.07 7.04", "Al -1.43 2.15 7.16", "Ni -2.86 -2.02 1.00 held", "Al -1.43 0.00 1.00 held", "Ni -2.86 0.00 3.02 held", "Al -1.43 2.02 3.02 held", "Ni -2.85 1.97 5.09", "Al -4.29 -0.04 5.05", "Ni -0.08 -0.07 7.04", "Al -1.43 -2.18 7.07", "C 1.43 -3.37 8.38", "C 1.43 -4.69 8.63", "C 1.44 -5.49 9.91", "C 2.67 -5.18 10.79", "C 2.79 -6.19 11.93", "C 3.98 -5.96 12.85", "C 4.08 -7.01 13.95", "C 5.26 -6.80 14.91", "C 5.35 -7.86 16.01", "C 6.53 -7.64 16.95", "H 0.51 -5.27 10.46", "H 1.42 -6.57 9.70", "H 3.58 -5.22 10.16", "H 2.59 -4.15 11.18", "H 1.86 -6.19 12.53", "H 2.86 -7.21 11.49", "H 4.91 -5.95 12.25", "H 3.91 -4.95 13.31", "H 3.14 -7.03 14.53", "H 4.17 -8.02 13.49", "H 6.20 -6.78 14.33", "H 5.17 -5.79 15.37", "H 5.42 -8.86 15.54", "H 4.41 -7.86 16.59", "H 6.45 -6.66 17.46", "H 7.48 -7.64 16.40", "H 6.59 -8.42 17.72"]}, "run_times": ["rev-vdW-DF2 relaxation of a molecule in VASP, with the learned potential PET-MAD-S choosing the steps (28 atoms): 249 s on 32 vCPUs (AMD EPYC).", "single points of a molecule in VASP, in rev-vdW-DF2, optB88-vdW, BEEF-vdW (28 atoms): 320 s on 32 vCPUs (AMD EPYC).", "single points of a molecule in VASP, in r²SCAN+rVV10 (28 atoms): 280 s on 32 vCPUs (AMD EPYC).", "rev-vdW-DF2 relaxation of a molecule in VASP, with the learned potential PET-MAD-S choosing the steps (2 atoms): 160 s on 8 vCPUs (AMD EPYC).", "single points of a molecule in VASP, in rev-vdW-DF2, optB88-vdW, BEEF-vdW (2 atoms): 206 s on 8 vCPUs (AMD EPYC).", "single points of a molecule in VASP, in r²SCAN+rVV10 (2 atoms): 183 s on 8 vCPUs (AMD EPYC).", "search over packings with the learned potential PET-MAD-S and D3 (43 atoms): 149 s on 16 vCPUs (Intel Xeon).", "rev-vdW-DF2 relaxation in VASP, with the learned potential PET-MAD-S choosing the steps, 10 runs (16 to 43 atoms): 434 to 1,425 s each on 16 vCPUs (AMD EPYC, Intel Xeon).", "single points in VASP, in rev-vdW-DF2, optB88-vdW, BEEF-vdW, 4 runs (16 to 43 atoms): 1,271 to 3,293 s each on 16 vCPUs (AMD EPYC).", "single points in VASP, in r²SCAN+rVV10, 4 runs (16 to 94 atoms): 2,633 to 7,113 s each on 32 vCPUs (AMD EPYC, Intel Xeon).", "single points in VASP, in rev-vdW-DF2, with spin (43 atoms): 479 s on 16 vCPUs (AMD EPYC).", "search over packings with the learned potential PET-MAD-S and D3 (94 atoms): 342 s on 32 vCPUs (Intel Xeon).", "rev-vdW-DF2 relaxation in VASP, with the learned potential PET-MAD-S choosing the steps, 3 runs (94 atoms): 1,957 to 2,703 s each on 32 vCPUs (AMD EPYC, Intel Xeon).", "single points in VASP, in rev-vdW-DF2, optB88-vdW, BEEF-vdW, 2 runs (94 atoms): 2,863 to 3,482 s each on 32 vCPUs (AMD EPYC, Intel Xeon).", "single points in VASP, in rev-vdW-DF2, with spin (94 atoms): 1,361 s on 32 vCPUs (Intel Xeon)."]}